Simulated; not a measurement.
{"material": "C2/m Sb₂AsS₂(20-1) on Pnnm FeAs₂(001)", "family": "junctions of semiconductors and insulators", "design": {"substrate": "FeAs2", "film": "Sb2AsS2", "fit": 1}, "method": "One abrupt interface between two stoichiometric slabs in vacuum, at 0 K, with the film strained to the substrate. Indices are on the axes of each space group's standard setting. Each crystal was relaxed beforehand in r²SCAN+rVV10 in VASP. The learned potential PET-MAD ranked its faces and endings, and with D3 chose the arrangement, and but for magnetic metals and some other magnets set the film's thinning and inner displacements and each slab's far face, which DFT holds as they are. r²SCAN+rVV10 in our DFT code (PAW, 480 eV, dipole correction) relaxed up to 6 Å on each side of the interface, and the same atoms of each slab alone, for up to three pairs of endings. The values are those of the pair with the highest work of separation less the cost of its two cuts, which is the potential's less what the bare slabs gain in DFT. Band edges are those of the unstrained bulk crystals in HSE06, plus any spin–orbit shift from r²SCAN in VASP, lined up by the atoms' potentials in each slab's middle, and followed to the interface along any field there.", "check_against_measurements": {"summary": "The valence offsets were compared with published measurements on 103 pairs, whatever face was measured, and the conduction offsets on 40, many of them derived from measured gaps. They were 0.91 and 0.93 eV off (root mean square). Half of the valence offsets were within 0.38 eV, but 19 missed by over 1 eV, and the worst by 3.9 eV. Sorted afterwards, those with a face that is said to be made neutral by a partly filled plane, or with a warning of a field, did no better than predicting no change, and those with a gap of over 6 eV were about 1.2 eV off. The work and the dipole are unchecked. About a fifth of the library was added after this comparison: most of its magnets, ordered alloys and semimetals, every crystal of over 24 atoms, and those with Pr, Nd or a noble gas.", "properties": {"valence offset": {"bar": "missed, with a mean error in a change of 0.92 eV, against a bar of 0.35 and 1.76 for predicting no change", "least_change_taken_as_resolved": "0.95 eV"}, "conduction offset": {"bar": "missed, with a mean error in a change of 0.70 eV, against a bar of 0.35 and 1.42 for predicting no change", "least_change_taken_as_resolved": "0.95 eV"}}}, "known_limit": "Our DFT code often warns that a k-mesh, which is shifted off Γ, lacks the crystal's symmetry. For 107 bulk crystals with that warning, the HSE06 gaps were within 0.1 eV of VASP's. Its effect on the slabs is untested.", "warnings": ["FeAs₂ is taken to have no magnetic order, and so has no spin here, whether or not r²SCAN would give it a moment.", "Nothing tests how far the two crystals would react in time, or whether this interface could be grown. Other faces, endings or oxygen contents can give very different values."], "caution": "Some of these results are doubtful; see the notes after them.", "substrate": {"formula": "FeAs2", "space_group": "Pnnm", "lattice_lengths_A": [5.241, 5.952, 2.864], "face": "(001)", "cells_in_the_ending": 1, "outer_planes_before_relaxing": "FeAs₂, FeAs₂ at 1.4 Å, FeAs₂ at 2.9 Å", "on_the_relaxed_bare_face": "each element's outermost atom lies at a depth of 0.0 Å for As and 0.1 Å for Fe", "hse06_gap_eV": 1.32, "r2scan_rvv10_gap_without_spin_orbit_coupling_eV": 0.52, "spin_orbit_coupling_included": true, "bare_ionisation_energy_eV": 5.24, "bare_electron_affinity_eV": 3.92}, "film": {"formula": "Sb2AsS2", "space_group": "C2/m", "lattice_lengths_A": [10.871, 3.943, 12.561], "face": "(20-1)", "cells_in_the_ending": 1, "outer_planes_before_relaxing": "Sb₂AsS, S at 0.5 Å, SbAsS₂ at 2.6 Å, Sb at 2.9 Å", "on_the_relaxed_bare_face": "each element's outermost atom lies at a depth of 0.0 Å for Sb, 0.2 Å for S and 0.2 Å for As", "note": "The lattice lengths are the unstrained crystal's, and the bare levels the strained film's.", "hse06_gap_eV": 0.61, "r2scan_rvv10_gap_without_spin_orbit_coupling_eV": 0.35, "spin_orbit_coupling_included": true, "bare_ionisation_energy_eV": 4.61, "bare_electron_affinity_eV": 4.0}, "fit": "2 cells of Sb₂AsS₂(20-1) on 3 of FeAs₂(001), with [010] along [110], in 93.6 Å² and 244 atoms; the film is strained by +4.3% and −0.6% in the plane and −0.5% along its normal", "values": {"valence_offset_eV": 0.38, "conduction_offset_eV": -0.34, "work_of_separation_J_per_m2": 1.0, "shortest_distance_across_A": 2.31, "interface_dipole_eV": -0.25, "alignment": "straddling (type I), with the lower conduction edge in Sb₂AsS₂ and the higher valence edge in Sb₂AsS₂"}, "standard_errors": {}, "definitions": {"valence_offset_eV": "The film's valence edge less the substrate's.", "conduction_offset_eV": "The film's conduction edge less the substrate's.", "work_of_separation_J_per_m2": "The energy to part the interface into two relaxed slabs, with the film still strained.", "shortest_distance_across_A": "The shortest distance between an atom of the substrate and one of the film.", "interface_dipole_eV": "How far joining raises the film's levels against the substrate's, from where a common vacuum level puts them."}, "search": ["the learned potential PET-MAD, with D3's dispersion, relaxed 32 placings, and has a work of separation of 0.99 J/m² for this one", "FeAs₂ ends, before relaxing and in one cell of its face, in FeAs₂, FeAs₂ at 1.4 Å, FeAs₂ at 2.9 Å", "Sb₂AsS₂ ends, before relaxing and in one cell of its face, in Sb₂AsS, S at 0.5 Å, SbAsS₂ at 2.6 Å, Sb at 2.9 Å"], "other_endings": [], "bonding": "shortest distance across 2.31 Å (S–Fe, the film's atom first); contacts within 1.17 times their covalent radii and 0.7 Å of both atoms' shortest: S–Fe 2.1 per nm² at 2.31–2.59 Å, Sb–Fe 2.1 per nm² at 2.39–2.52 Å, As–Fe 1.1 per nm² at 2.51 Å, As–As 1.1 per nm² at 2.55 Å, S–As 1.1 per nm² at 2.56 Å, Sb–As 3.2 per nm² at 2.70–2.77 Å", "structure": {"cell_A": [[5.241, 5.952, 0.0], [-10.482, 5.952, 0.0], [0.0, 0.0, 61.44]], "symbols": "Fe As As Fe As As Fe As As Fe As As Fe As As Fe As As Fe As As Fe As As Fe As As Fe As As Fe As As Fe As As Fe As As Fe As As Fe As As Fe As As Fe As As Fe As As Fe As As Fe As As Fe As As Fe As As Fe As As Fe As As Fe As As Fe As As Fe As As Fe As As Fe As As Fe As As Fe As As Fe As As Fe As As Fe As As Fe As As Fe As As Fe As As Fe As As Fe As As Fe As As Fe As As Fe As As Fe As As Fe As As Fe As As Fe As As Fe As As Fe As As Sb S As Sb S S Sb As S Sb Sb S As Sb S S Sb As S Sb Sb S As Sb S S Sb As S Sb Sb S As Sb S S Sb As S Sb Sb S As Sb S S Sb As S Sb Sb S As Sb S S Sb As S Sb Sb S As Sb S S Sb As S Sb Sb S As Sb S S Sb As S Sb Sb S As Sb S S Sb As S Sb Sb S As Sb S S Sb As S Sb", "substrate_atoms": 144, "positions_from_the_learned_potential_A": [[-2.62, 8.93, 6.95], [-8.76, 5.07, 6.82], [-1.72, 6.84, 6.83], [-5.24, 5.95, 8.19], [-6.17, 3.8, 8.17], [-4.31, 8.1, 8.17], [-2.62, 8.93, 9.67], [-8.79, 5.13, 9.64], [-1.69, 6.77, 9.64], [-5.24, 5.95, 11.07], [-6.18, 3.79, 11.06], [-4.3, 8.11, 11.06], [-2.62, 8.93, 12.5], [-8.8, 5.13, 12.5], [-1.69, 6.77, 12.5], [-5.24, 5.95, 13.93], [-6.18, 3.79, 13.93], [-4.31, 8.11, 13.93], [-2.62, 8.93, 15.36], [-8.8, 5.13, 15.36], [-1.69, 6.77, 15.36], [-5.24, 5.95, 16.79], [-6.18, 3.79, 16.79], [-4.31, 8.11, 16.79], [-2.62, 8.93, 18.22], [-8.8, 5.13, 18.22], [-1.69, 6.77, 18.22], [-5.24, 5.95, 19.66], [-6.18, 3.79, 19.66], [-4.31, 8.11, 19.66], [-2.62, 8.93, 21.09], [-8.8, 5.13, 21.09], [-1.69, 6.77, 21.09], [-5.24, 5.95, 22.52], [-6.18, 3.79, 22.52], [-4.31, 8.11, 22.52], [-2.63, 8.94, 23.94], [-8.8, 5.14, 23.97], [-1.69, 6.77, 23.95], [-5.26, 5.96, 25.39], [-6.17, 3.8, 25.34], [-4.34, 8.12, 25.34], [-2.62, 8.95, 26.78], [-8.81, 5.15, 26.92], [-1.7, 6.78, 26.81], [-5.17, 5.95, 28.25], [-6.12, 3.81, 28.08], [-4.34, 8.11, 28.03], [-7.86, 8.93, 6.95], [1.72, 5.07, 6.82], [-6.96, 6.84, 6.83], [-10.48, 5.95, 8.19], [-6.17, 9.76, 8.17], [0.93, 2.15, 8.17], [2.62, 2.98, 9.67], [1.69, 5.13, 9.64], [-6.93, 6.77, 9.64], [-10.48, 5.95, 11.07], [-6.18, 9.74, 11.06], [0.94, 2.16, 11.06], [2.62, 2.98, 12.5], [1.69, 5.13, 12.5], [-6.93, 6.77, 12.5], [0.0, 0.0, 13.93], [-6.18, 9.75, 13.93], [0.94, 2.16, 13.93], [2.62, 2.98, 15.36], [1.69, 5.13, 15.36], [-6.93, 6.77, 15.36], [0.0, 0.0, 16.79], [-6.18, 9.75, 16.79], [0.94, 2.16, 16.79], [2.62, 2.98, 18.22], [1.69, 5.13, 18.22], [-6.93, 6.77, 18.22], [0.0, 0.0, 19.66], [-6.18, 9.75, 19.66], [0.94, 2.16, 19.66], [2.62, 2.98, 21.09], [1.69, 5.13, 21.09], [-6.93, 6.77, 21.09], [0.0, 0.0, 22.52], [-6.18, 9.75, 22.52], [0.94, 2.16, 22.52], [-7.86, 8.92, 23.95], [1.69, 5.14, 23.95], [-6.93, 6.77, 23.96], [-10.48, 5.95, 25.44], [-6.19, 9.75, 25.39], [0.95, 2.15, 25.4], [2.6, 2.97, 26.86], [1.68, 5.13, 26.85], [-6.93, 6.76, 26.93], [5.2, 5.92, 28.41], [-6.2, 9.74, 28.19], [0.9, 2.18, 28.37], [-2.62, 2.98, 6.95], [-3.52, 5.07, 6.82], [3.53, 6.84, 6.83], [0.0, 5.95, 8.19], [-0.93, 3.8, 8.17], [0.93, 8.1, 8.17], [-2.62, 2.98, 9.67], [-3.55, 5.13, 9.64], [3.55, 6.77, 9.64], [0.0, 5.95, 11.07], [-0.94, 3.79, 11.06], [0.94, 8.11, 11.06], [-2.62, 2.98, 12.5], [-3.56, 5.13, 12.5], [3.56, 6.77, 12.5], [0.0, 5.95, 13.93], [-0.94, 3.79, 13.93], [0.94, 8.11, 13.93], [-2.62, 2.98, 15.36], [-3.56, 5.13, 15.36], [3.56, 6.77, 15.36], [0.0, 5.95, 16.79], [-0.94, 3.79, 16.79], [0.94, 8.11, 16.79], [-2.62, 2.98, 18.22], [-3.56, 5.13, 18.22], [3.56, 6.77, 18.22], [0.0, 5.95, 19.66], [-0.94, 3.79, 19.66], [0.94, 8.11, 19.66], [-2.62, 2.98, 21.09], [-3.56, 5.13, 21.09], [3.56, 6.77, 21.09], [0.0, 5.95, 22.52], [-0.94, 3.79, 22.52], [0.94, 8.11, 22.52], [-2.62, 2.97, 23.92], [-3.56, 5.14, 23.95], [3.57, 6.77, 23.96], [0.0, 5.95, 25.32], [-0.91, 3.79, 25.31], [0.93, 8.1, 25.31], [-2.62, 2.96, 26.71], [-3.54, 5.13, 26.82], [3.57, 6.76, 26.89], [-0.02, 5.95, 28.07], [-0.93, 3.85, 28.05], [0.88, 8.06, 28.06], [-9.22, 5.69, 54.62], [-5.49, 5.29, 54.47], [1.2, 2.41, 54.43], [-2.75, 5.39, 54.4], [-2.57, 2.76, 54.17], [-8.53, 5.23, 52.3], [-5.76, 5.54, 52.07], [0.82, 2.64, 52.05], [-2.97, 5.68, 52.0], [-1.87, 2.35, 51.82], [-7.99, 7.26, 49.27], [-1.65, 9.83, 49.06], [-0.2, 1.02, 49.03], [-4.04, 4.06, 49.0], [-1.31, 4.34, 48.75], [-7.32, 6.81, 46.91], [-1.99, 10.05, 46.66], [-0.57, 1.21, 46.63], [-4.36, 4.29, 46.6], [-0.64, 3.9, 46.39], [-9.4, 5.85, 43.86], [-5.67, 5.44, 43.65], [1.02, 2.58, 43.62], [-2.82, 5.62, 43.59], [-2.71, 2.93, 43.34], [-8.72, 5.4, 41.5], [-6.01, 5.66, 41.25], [0.65, 2.78, 41.22], [-3.14, 5.85, 41.19], [-2.04, 2.48, 40.98], [-8.18, 7.41, 38.46], [-7.07, 4.03, 38.24], [-0.38, 1.16, 38.21], [-4.22, 4.21, 38.18], [-1.49, 4.49, 37.93], [-7.5, 6.96, 36.09], [-7.41, 4.24, 35.84], [-0.75, 1.36, 35.81], [-4.54, 4.44, 35.78], [-0.82, 4.04, 35.57], [-9.44, 5.99, 32.9], [-6.03, 5.73, 32.83], [1.07, 2.69, 32.99], [-3.55, 5.63, 32.68], [-3.27, 3.06, 32.63], [-9.11, 5.48, 30.25], [-6.55, 6.21, 30.34], [0.34, 3.02, 30.73], [-3.5, 5.93, 30.16], [-2.68, 3.0, 29.96], [-6.6, 8.66, 54.62], [-2.87, 8.27, 54.47], [3.82, 5.39, 54.43], [-0.13, 8.37, 54.4], [0.05, 5.74, 54.17], [-5.91, 8.21, 52.3], [-3.14, 8.52, 52.07], [3.45, 5.62, 52.05], [-0.35, 8.65, 52.0], [0.75, 5.32, 51.82], [-5.37, 10.24, 49.27], [-4.27, 6.86, 49.06], [2.42, 3.99, 49.03], [-1.42, 7.04, 49.0], [1.31, 7.32, 48.75], [-4.7, 9.79, 46.91], [-4.61, 7.07, 46.66], [2.05, 4.19, 46.63], [-1.74, 7.27, 46.6], [1.98, 6.87, 46.39], [-6.77, 8.82, 43.86], [-3.05, 8.42, 43.65], [3.64, 5.55, 43.62], [-0.2, 8.6, 43.59], [-0.09, 5.9, 43.34], [-6.1, 8.37, 41.5], [-3.39, 8.63, 41.25], [3.27, 5.75, 41.22], [-0.52, 8.83, 41.19], [0.58, 5.46, 40.98], [-5.55, 10.38, 38.46], [-4.45, 7.0, 38.24], [2.24, 4.14, 38.21], [-1.6, 7.19, 38.18], [1.13, 7.46, 37.93], [-4.88, 9.94, 36.09], [-4.79, 7.22, 35.84], [1.87, 4.34, 35.81], [-1.92, 7.41, 35.78], [1.8, 7.02, 35.57], [-6.81, 9.21, 33.14], [-3.54, 8.55, 32.98], [3.67, 5.95, 32.63], [-0.47, 8.43, 32.98], [-0.11, 6.03, 32.48], [-6.5, 8.7, 30.69], [-3.49, 8.71, 30.6], [3.49, 6.37, 30.17], [-1.03, 8.93, 30.56], [0.9, 5.5, 30.24]], "relaxed_positions_A": [[-2.62, 8.93, 6.95], [-8.76, 5.07, 6.82], [-1.72, 6.84, 6.83], [-5.24, 5.95, 8.19], [-6.17, 3.8, 8.17], [-4.31, 8.1, 8.17], [-2.62, 8.93, 9.67], [-8.79, 5.13, 9.64], [-1.69, 6.77, 9.64], [-5.24, 5.95, 11.07], [-6.18, 3.79, 11.06], [-4.3, 8.11, 11.06], [-2.62, 8.93, 12.5], [-8.8, 5.13, 12.5], [-1.69, 6.77, 12.5], [-5.24, 5.95, 13.93], [-6.18, 3.79, 13.93], [-4.31, 8.11, 13.93], [-2.62, 8.93, 15.36], [-8.8, 5.13, 15.36], [-1.69, 6.77, 15.36], [-5.24, 5.95, 16.79], [-6.18, 3.79, 16.79], [-4.31, 8.11, 16.79], [-2.62, 8.93, 18.22], [-8.8, 5.13, 18.22], [-1.69, 6.77, 18.22], [-5.24, 5.95, 19.66], [-6.18, 3.79, 19.66], [-4.31, 8.11, 19.66], [-2.62, 8.93, 21.09], [-8.8, 5.13, 21.09], [-1.69, 6.77, 21.09], [-5.24, 5.95, 22.52], [-6.18, 3.79, 22.52], [-4.31, 8.11, 22.52], [-2.63, 8.93, 23.96], [-8.8, 5.14, 23.98], [-1.68, 6.77, 23.97], [-5.26, 5.95, 25.38], [-6.17, 3.8, 25.34], [-4.33, 8.11, 25.34], [-2.63, 8.96, 26.79], [-8.82, 5.15, 26.94], [-1.71, 6.79, 26.88], [-5.18, 5.94, 28.2], [-6.14, 3.83, 28.1], [-4.34, 8.09, 28.06], [-7.86, 8.93, 6.95], [1.72, 5.07, 6.82], [-6.96, 6.84, 6.83], [-10.48, 5.95, 8.19], [-6.17, 9.76, 8.17], [0.93, 2.15, 8.17], [2.62, 2.98, 9.67], [1.69, 5.13, 9.64], [-6.93, 6.77, 9.64], [-10.48, 5.95, 11.07], [-6.18, 9.74, 11.06], [0.94, 2.16, 11.06], [2.62, 2.98, 12.5], [1.69, 5.13, 12.5], [-6.93, 6.77, 12.5], [0.0, 0.0, 13.93], [-6.18, 9.75, 13.93], [0.94, 2.16, 13.93], [2.62, 2.98, 15.36], [1.69, 5.13, 15.36], [-6.93, 6.77, 15.36], [0.0, 0.0, 16.79], [-6.18, 9.75, 16.79], [0.94, 2.16, 16.79], [2.62, 2.98, 18.22], [1.69, 5.13, 18.22], [-6.93, 6.77, 18.22], [0.0, 0.0, 19.66], [-6.18, 9.75, 19.66], [0.94, 2.16, 19.66], [2.62, 2.98, 21.09], [1.69, 5.13, 21.09], [-6.93, 6.77, 21.09], [0.0, 0.0, 22.52], [-6.18, 9.75, 22.52], [0.94, 2.16, 22.52], [-7.86, 8.93, 23.98], [1.69, 5.14, 23.97], [-6.93, 6.77, 23.98], [-10.47, 5.95, 25.45], [-6.18, 9.75, 25.39], [0.95, 2.16, 25.41], [2.62, 2.96, 26.87], [1.7, 5.13, 26.88], [-6.94, 6.75, 26.95], [5.16, 5.9, 28.44], [-6.21, 9.73, 28.22], [0.9, 2.17, 28.4], [-2.62, 2.98, 6.95], [-3.52, 5.07, 6.82], [3.53, 6.84, 6.83], [0.0, 5.95, 8.19], [-0.93, 3.8, 8.17], [0.93, 8.1, 8.17], [-2.62, 2.98, 9.67], [-3.55, 5.13, 9.64], [3.55, 6.77, 9.64], [0.0, 5.95, 11.07], [-0.94, 3.79, 11.06], [0.94, 8.11, 11.06], [-2.62, 2.98, 12.5], [-3.56, 5.13, 12.5], [3.56, 6.77, 12.5], [0.0, 5.95, 13.93], [-0.94, 3.79, 13.93], [0.94, 8.11, 13.93], [-2.62, 2.98, 15.36], [-3.56, 5.13, 15.36], [3.56, 6.77, 15.36], [0.0, 5.95, 16.79], [-0.94, 3.79, 16.79], [0.94, 8.11, 16.79], [-2.62, 2.98, 18.22], [-3.56, 5.13, 18.22], [3.56, 6.77, 18.22], [0.0, 5.95, 19.66], [-0.94, 3.79, 19.66], [0.94, 8.11, 19.66], [-2.62, 2.98, 21.09], [-3.56, 5.13, 21.09], [3.56, 6.77, 21.09], [0.0, 5.95, 22.52], [-0.94, 3.79, 22.52], [0.94, 8.11, 22.52], [-2.61, 2.97, 23.94], [-3.56, 5.14, 23.95], [3.57, 6.76, 23.97], [0.01, 5.96, 25.33], [-0.91, 3.8, 25.32], [0.94, 8.1, 25.32], [-2.61, 2.97, 26.76], [-3.54, 5.14, 26.8], [3.56, 6.76, 26.89], [0.01, 5.95, 28.07], [-0.93, 3.87, 28.06], [0.88, 8.07, 28.09], [-9.0, 5.63, 54.78], [-5.27, 5.24, 54.64], [1.42, 2.36, 54.6], [-2.53, 5.34, 54.57], [-2.36, 2.71, 54.34], [-8.31, 5.18, 52.47], [-5.54, 5.49, 52.24], [1.04, 2.59, 52.22], [-2.76, 5.62, 52.17], [-1.65, 2.29, 51.99], [-7.78, 7.21, 49.44], [-1.43, 9.78, 49.23], [0.01, 0.96, 49.2], [-3.82, 4.01, 49.17], [-1.09, 4.29, 48.92], [-7.1, 6.76, 47.08], [-1.77, 9.99, 46.83], [-0.35, 1.16, 46.8], [-4.14, 4.24, 46.77], [-0.42, 3.84, 46.55], [-9.18, 5.79, 44.03], [-5.45, 5.39, 43.82], [1.23, 2.52, 43.79], [-2.6, 5.57, 43.76], [-2.49, 2.87, 43.51], [-8.5, 5.34, 41.67], [-5.79, 5.6, 41.42], [0.87, 2.72, 41.39], [-2.92, 5.8, 41.36], [-1.82, 2.43, 41.14], [-7.96, 7.35, 38.62], [-6.86, 3.97, 38.41], [-0.17, 1.11, 38.38], [-4.0, 4.16, 38.35], [-1.27, 4.43, 38.1], [-7.28, 6.9, 36.26], [-7.19, 4.19, 36.01], [-0.53, 1.31, 35.98], [-4.32, 4.38, 35.95], [-0.6, 3.99, 35.73], [-9.32, 5.97, 32.75], [-5.76, 5.52, 33.28], [1.22, 2.69, 32.99], [-3.38, 5.5, 32.91], [-3.19, 2.99, 32.65], [-9.13, 5.42, 30.2], [-6.32, 6.08, 30.44], [0.44, 3.01, 30.76], [-3.7, 5.92, 30.31], [-2.67, 2.99, 30.02], [-6.38, 8.61, 54.78], [-2.65, 8.21, 54.64], [4.04, 5.33, 54.6], [0.09, 8.32, 54.57], [0.27, 5.69, 54.34], [-5.69, 8.16, 52.47], [-2.92, 8.46, 52.24], [3.66, 5.56, 52.22], [-0.14, 8.6, 52.17], [0.97, 5.27, 51.99], [-5.16, 10.18, 49.44], [-4.05, 6.8, 49.23], [2.63, 3.94, 49.2], [-1.2, 6.99, 49.17], [1.53, 7.26, 48.92], [-4.48, 9.73, 47.08], [-4.39, 7.02, 46.83], [2.27, 4.14, 46.8], [-1.52, 7.21, 46.77], [2.2, 6.82, 46.55], [-6.56, 8.77, 44.03], [-2.83, 8.36, 43.82], [3.85, 5.5, 43.79], [0.02, 8.55, 43.76], [0.13, 5.85, 43.51], [-5.88, 8.32, 41.67], [-3.17, 8.58, 41.42], [3.49, 5.7, 41.39], [-0.3, 8.77, 41.36], [0.8, 5.4, 41.14], [-5.34, 10.33, 38.62], [-4.23, 6.95, 38.41], [2.45, 4.08, 38.38], [-1.38, 7.13, 38.35], [1.35, 7.41, 38.1], [-4.66, 9.88, 36.26], [-4.57, 7.16, 36.01], [2.09, 4.28, 35.98], [-1.7, 7.36, 35.95], [2.02, 6.96, 35.73], [-6.67, 9.25, 33.18], [-3.4, 8.54, 33.0], [3.77, 6.0, 32.68], [-0.49, 8.51, 32.99], [-0.02, 6.07, 32.52], [-6.34, 8.73, 30.73], [-3.57, 8.75, 30.62], [3.46, 6.36, 30.22], [-1.04, 9.06, 30.55], [0.88, 5.52, 30.25]], "largest_force_eV_per_A": 0.064}, "notes_on_the_results": {"warnings": ["Alone, the slab of FeAs₂ has states deep in its gap, as a face that isn't fully reconstructed does. Its bare levels, the dipole and the work may therefore be far from a real surface's, and so may the line-up where the crystals hardly bond.", "The joined cell has next to no gap in r²SCAN, so the offsets depend on how the states there are filled."]}, "run_times": ["structure search with the learned potential PET-MAD and D3 (244 atoms): 620 s on 16 vCPUs (AMD EPYC).", "r²SCAN+rVV10 potentials and edges of a bulk crystal in our DFT code, 2 runs (6 to 10 atoms): 7 to 11 s each on 16 vCPUs (AMD EPYC).", "HSE06 band edges of a bulk crystal in our DFT code, 2 runs (6 to 10 atoms): 8 to 13 s each on 16 vCPUs (AMD EPYC).", "r²SCAN+rVV10 relaxation of a slab in our DFT code, 3 runs (100 to 244 atoms): 139 to 1,836 s each on 16 vCPUs (AMD EPYC).", "r²SCAN+rVV10 single point of a slab in our DFT code, 3 runs (100 to 244 atoms): 104 to 1,006 s each on 16 vCPUs (AMD EPYC)."]}